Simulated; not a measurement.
{"series": "Thermal ALD from Ti(CH3)2Cp2 and SiHCl3 and then H2", "what_changes": "the film or its face", "about": "These values are gathered from the members' own records, and the series may have further members that aren't given here. A pair of members is compared in the methods that have both. The methods disagree on it if two put it in opposite orders, each by more than any stated margin, and it's otherwise too close to tell if one is within that margin. Signs are counted likewise. A percentage is null where the mean size is within the margin. Agreement between methods doesn't show that they're right.", "quantities": [{"quantity": "the lowest temperature at which one dose of the precursor by itself leaves a C atom a nm² in broken ligands, in K", "methods_and_checks": ["Our own mean-field simulations of thermal ALD on one face of the film, every 25 °C from 50 to 650 °C, with rate constants from plane-wave DFT: rev-vdW-DF2's structures and vibrations, and each functional's single points. Doses are 10 Pa of the precursor for 2 s and 100 Pa of each co-reactant for 10 s. optB88-vdW is close kin to rev-vdW-DF2, and RPBE has no dispersion, which can give a molecule a false barrier to landing. The model has only the film's own surface and buries free carbon only where a quantity says so, so it can miss the decomposition that ends a real window. It assumes that by-products never return, so that an uphill cycle can run, that a dose of Si or B limits itself, and that just one layer of a compound film can react in a cycle, and mixes freely. It also assumes that H and a co-reactant's own species don't crowd the precursor's, though in DFT's layers they do. Many windows rest on that, so a note gives rev-vdW-DF2's value with shared crowding where it differs. Each cycle has its own list of steps, whose choice can change a carbon-bearing precursor's growth hundreds of times, and decide whether there is any. A full layer can jam, since a step's products need their whole size in it, which can give a false lack of growth. Growth can be very sensitive to those sizes: making one residue 7% smaller cut one cycle's a hundredfold, and giving fragments that differ only in H their own sizes, in place of one, moved some onsets by over 200 K, in several functionals alike. Growth counts as the film's where it's near its composition, the precursor doesn't go on depositing with its residues, and no one foreign solid stays favoured, with over one atom a nm² of its foreign elements on the face, through all the doses (in unlimited growth, the precursor's) of the last cycle, or of most of the last ones where they swing. One usually is after some dose, so a real film may be impure. Growth doesn't count as self-limited where a longer dose of the precursor, or of a co-reactant with Al or Zn, was found to raise the deposit steeply, to several layers. All four functionals put every checked deposition from a halide, a carbonyl or RuO4 too far uphill, by about half of its enthalpy's mean size, so a lack of growth, or etching, may be false even where they agree. This model missed our pass mark against published processes (70% of each outcome right, and temperatures within 50 K, better than guessing their median and 75% in order). So did an earlier version, whose cases guided its changes. It ran at its own doses, on flat faces, and is fitted to no case, but wasn't built blind to any. Growth counted, self-limited or not, at any temperature that the paper tried, unless one foreign solid stayed favoured. The figures are rev-vdW-DF2's. Its new cases are too few for a pass. Of 6 processes that grew the metal, it grew it in 3, but all of those are just old cases with one more dose. In 6 that grew an oxide or a nitride, it grew no metal, but nothing else either. For 7 precursors, its temperatures of decomposition were a mean 219 K from the published ones (42% of the absolute temperature; +162 K with its sign), or 120 K (23%; +40 K) if their carbon can become graphite, against 85 K for guessing their median. Many of the published ones are only upper bounds, and one is disputed. On the old cases, which are no test of the changes, it grew the metal in 19 of the 24 that did (RPBE in 4, and rev-vdW-DF2 in 2 if every adsorbate crowds every other), and wrongly in 3 of the 11 that didn't. It was off by 78 K (16%; +58 K) in 18 lowest reported temperatures of growth, against 47 K for guessing, and by 267 K (50%; +255 K) in 8 of decomposition, or 126 K (24%; +37 K) with graphite, against 86 K. Temperatures outside 50 to 650 °C count as those ends, and without graphite 9 of the 15 precursors didn't decompose below 650 °C. Most of the processes that grew the metal burn the ligands of Ru, Rh or Ir, and none confirms the model's growth from a chloride, or of a silicide or an aluminide. The model also missed our pass mark on published processes for Co, Cu, Ni, Pt, W and four nitrides, with no silicide or aluminide among them. They were listed beforehand, but the model was then changed after runs on closely related cycles, and a few weren't calculated. In rev-vdW-DF2 it grew the metal in 13 of 15 that did (7 if every adsorbate crowds every other, and 4 in RPBE), though two of those were only a Cu precursor's own decomposition. The count stayed at 13 until more of nitrogen's steps were added, which made it 14, but that came after these results had been seen, so the gain is no test. It grew the metal in just 2 of 12 more that had been set aside as poorer tests. It grew a conducting nitride in 2 of 10 that did, and only from 450 °C. Of 28 that gave an oxide, another nitride or nothing, it wrongly grew the conductor in 11 (4 with that crowding), and nothing in 14. With O₂ or O₃ as the only co-reactant, all 12 processes of Co, Cu, Ni and W really gave oxides, but it gave the metal in 7. It was off by a mean 122 K (23% of the absolute temperature; +89 K with its sign) in 11 lowest reported temperatures of growth, most of all on the nitrides, against 79 K for guessing their median. In 11 temperatures of decomposition, many only bounds and none on Cu or Ni, it was off by 264 K (51%; +264 K), or 135 K (26%; +84 K) with graphite, against 66 K. Those figures count as 650 °C the 2 that didn't grow below that, and the 7 that didn't decompose (1 with graphite)."], "members": [{"member": "C49-TiSi₂(021)", "note": "None up to 923 K in RPBE. Perhaps lower in rev-vdW-DF2, r²SCAN+rVV10 and optB88-vdW. The precursor's carbon has no sink in the model's main runs, so any that stays shuts the face, and limits the growth by assumption. A lack of deposition by the precursor alone, or a window's upper end, is therefore no sign that it's stable. In the other limit, if its carbon can also become graphite with no barrier, which may be too easy, the precursor alone first goes on depositing at 500 °C in rev-vdW-DF2. Only bare C atoms and chains become graphite, so any other fragments can jam the face, and delay that by over 100 K.", "rev-vdW-DF2": 323.0, "r²SCAN+rVV10": 323.0, "optB88-vdW": 323.0}, {"member": "C54-TiSi₂(111)", "note": "None up to 923 K in RPBE. Perhaps lower in rev-vdW-DF2, r²SCAN+rVV10 and optB88-vdW. The precursor's carbon has no sink in the model's main runs, so any that stays shuts the face, and limits the growth by assumption. A lack of deposition by the precursor alone, or a window's upper end, is therefore no sign that it's stable. In the other limit, if its carbon can also become graphite with no barrier, which may be too easy, the precursor alone first goes on depositing at 475 °C in rev-vdW-DF2. Only bare C atoms and chains become graphite, so any other fragments can jam the face, and delay that by over 100 K.", "rev-vdW-DF2": 323.0, "r²SCAN+rVV10": 323.0, "optB88-vdW": 323.0}, {"member": "C54-TiSi₂(131)", "note": "Perhaps lower in rev-vdW-DF2, r²SCAN+rVV10, optB88-vdW and RPBE. The precursor's carbon has no sink in the model's main runs, so any that stays shuts the face, and limits the growth by assumption. A lack of deposition by the precursor alone, or a window's upper end, is therefore no sign that it's stable. In the other limit, if its carbon can also become graphite with no barrier, which may be too easy, the precursor alone first goes on depositing at 375 °C in rev-vdW-DF2. Only bare C atoms and chains become graphite, so any other fragments can jam the face, and delay that by over 100 K.", "rev-vdW-DF2": 323.0, "r²SCAN+rVV10": 323.0, "optB88-vdW": 323.0, "RPBE": 323.0}, {"member": "TiSi(210)", "note": "None up to 923 K in RPBE. Perhaps lower in rev-vdW-DF2. With shared crowding, 373 K. Any metal from the precursor by itself grows at this compound face's rates, though it would soon cover the face, so such growth may be false. The precursor's carbon has no sink in the model's main runs, so any that stays shuts the face, and limits the growth by assumption. A lack of deposition by the precursor alone, or a window's upper end, is therefore no sign that it's stable. In the other limit, if its carbon can also become graphite with no barrier, which may be too easy, the precursor alone first goes on depositing at 325 °C in rev-vdW-DF2. Only bare C atoms and chains become graphite, so any other fragments can jam the face, and delay that by over 100 K.", "rev-vdW-DF2": 323.0, "r²SCAN+rVV10": 373.0, "optB88-vdW": 348.0}, {"member": "Ti₅Si₃(0001)", "note": "None up to 923 K in RPBE. Perhaps lower in rev-vdW-DF2, r²SCAN+rVV10 and optB88-vdW. With shared crowding, 348 K. The precursor's carbon has no sink in the model's main runs, so any that stays shuts the face, and limits the growth by assumption. A lack of deposition by the precursor alone, or a window's upper end, is therefore no sign that it's stable. In the other limit, if its carbon can also become graphite with no barrier, which may be too easy, the precursor alone still stops up to 650 °C in rev-vdW-DF2. Other residues, or fragments that don't reach bare C, can still shut the face, so that is no sign of stability either. In rev-vdW-DF2, optB88-vdW and RPBE the equations couldn't be integrated at some temperatures up to 400 °C, which count as giving no growth.", "rev-vdW-DF2": 323.0, "r²SCAN+rVV10": 323.0, "optB88-vdW": 323.0}], "agreement": {"margin": 25.0, "all methods but RPBE": {"on_each_member's_sign": {"agree": 5, "disagree": 0}, "on_each_pair's_order": {"agree": 0, "disagree": 0, "too_close_to_tell": 10}}, "all methods": {"on_each_member's_sign": {"agree": 5, "disagree": 0}, "on_each_pair's_order": {"agree": 0, "disagree": 0, "too_close_to_tell": 10}}, "r²SCAN+rVV10 against rev-vdW-DF2": {"on_each_member's_sign": {"agree": 5, "disagree": 0}, "on_each_pair's_order": {"agree": 0, "disagree": 0, "too_close_to_tell": 10}, "mean_difference": 10.0, "mean_absolute_difference_as_percent_of_the_mean_size": 3.1, "mean_absolute_difference_in_changes_between_members_as_percent_of_their_mean_size": null}, "optB88-vdW against rev-vdW-DF2": {"on_each_member's_sign": {"agree": 5, "disagree": 0}, "on_each_pair's_order": {"agree": 0, "disagree": 0, "too_close_to_tell": 10}, "mean_difference": 5.0, "mean_absolute_difference_as_percent_of_the_mean_size": 1.5, "mean_absolute_difference_in_changes_between_members_as_percent_of_their_mean_size": null}}}, {"quantity": "the lowest temperature at which the precursor by itself goes on depositing if its carbon can also become graphite with no barrier, in K", "methods_and_checks": ["Our own mean-field simulations of thermal ALD on one face of the film, every 25 °C from 50 to 650 °C, with rate constants from plane-wave DFT: rev-vdW-DF2's structures and vibrations, and each functional's single points. Doses are 10 Pa of the precursor for 2 s and 100 Pa of each co-reactant for 10 s. optB88-vdW is close kin to rev-vdW-DF2, and RPBE has no dispersion, which can give a molecule a false barrier to landing. The model has only the film's own surface and buries free carbon only where a quantity says so, so it can miss the decomposition that ends a real window. It assumes that by-products never return, so that an uphill cycle can run, that a dose of Si or B limits itself, and that just one layer of a compound film can react in a cycle, and mixes freely. It also assumes that H and a co-reactant's own species don't crowd the precursor's, though in DFT's layers they do. Many windows rest on that, so a note gives rev-vdW-DF2's value with shared crowding where it differs. Each cycle has its own list of steps, whose choice can change a carbon-bearing precursor's growth hundreds of times, and decide whether there is any. A full layer can jam, since a step's products need their whole size in it, which can give a false lack of growth. Growth can be very sensitive to those sizes: making one residue 7% smaller cut one cycle's a hundredfold, and giving fragments that differ only in H their own sizes, in place of one, moved some onsets by over 200 K, in several functionals alike. Growth counts as the film's where it's near its composition, the precursor doesn't go on depositing with its residues, and no one foreign solid stays favoured, with over one atom a nm² of its foreign elements on the face, through all the doses (in unlimited growth, the precursor's) of the last cycle, or of most of the last ones where they swing. One usually is after some dose, so a real film may be impure. Growth doesn't count as self-limited where a longer dose of the precursor, or of a co-reactant with Al or Zn, was found to raise the deposit steeply, to several layers. All four functionals put every checked deposition from a halide, a carbonyl or RuO4 too far uphill, by about half of its enthalpy's mean size, so a lack of growth, or etching, may be false even where they agree. This model missed our pass mark against published processes (70% of each outcome right, and temperatures within 50 K, better than guessing their median and 75% in order). So did an earlier version, whose cases guided its changes. It ran at its own doses, on flat faces, and is fitted to no case, but wasn't built blind to any. Growth counted, self-limited or not, at any temperature that the paper tried, unless one foreign solid stayed favoured. The figures are rev-vdW-DF2's. Its new cases are too few for a pass. Of 6 processes that grew the metal, it grew it in 3, but all of those are just old cases with one more dose. In 6 that grew an oxide or a nitride, it grew no metal, but nothing else either. For 7 precursors, its temperatures of decomposition were a mean 219 K from the published ones (42% of the absolute temperature; +162 K with its sign), or 120 K (23%; +40 K) if their carbon can become graphite, against 85 K for guessing their median. Many of the published ones are only upper bounds, and one is disputed. On the old cases, which are no test of the changes, it grew the metal in 19 of the 24 that did (RPBE in 4, and rev-vdW-DF2 in 2 if every adsorbate crowds every other), and wrongly in 3 of the 11 that didn't. It was off by 78 K (16%; +58 K) in 18 lowest reported temperatures of growth, against 47 K for guessing, and by 267 K (50%; +255 K) in 8 of decomposition, or 126 K (24%; +37 K) with graphite, against 86 K. Temperatures outside 50 to 650 °C count as those ends, and without graphite 9 of the 15 precursors didn't decompose below 650 °C. Most of the processes that grew the metal burn the ligands of Ru, Rh or Ir, and none confirms the model's growth from a chloride, or of a silicide or an aluminide. The model also missed our pass mark on published processes for Co, Cu, Ni, Pt, W and four nitrides, with no silicide or aluminide among them. They were listed beforehand, but the model was then changed after runs on closely related cycles, and a few weren't calculated. In rev-vdW-DF2 it grew the metal in 13 of 15 that did (7 if every adsorbate crowds every other, and 4 in RPBE), though two of those were only a Cu precursor's own decomposition. The count stayed at 13 until more of nitrogen's steps were added, which made it 14, but that came after these results had been seen, so the gain is no test. It grew the metal in just 2 of 12 more that had been set aside as poorer tests. It grew a conducting nitride in 2 of 10 that did, and only from 450 °C. Of 28 that gave an oxide, another nitride or nothing, it wrongly grew the conductor in 11 (4 with that crowding), and nothing in 14. With O₂ or O₃ as the only co-reactant, all 12 processes of Co, Cu, Ni and W really gave oxides, but it gave the metal in 7. It was off by a mean 122 K (23% of the absolute temperature; +89 K with its sign) in 11 lowest reported temperatures of growth, most of all on the nitrides, against 79 K for guessing their median. In 11 temperatures of decomposition, many only bounds and none on Cu or Ni, it was off by 264 K (51%; +264 K), or 135 K (26%; +84 K) with graphite, against 66 K. Those figures count as 650 °C the 2 that didn't grow below that, and the 7 that didn't decompose (1 with graphite)."], "members": [{"member": "C49-TiSi₂(021)", "note": "No temperature can be given in RPBE. With shared crowding, none. The precursor's carbon has no sink in the model's main runs, so any that stays shuts the face, and limits the growth by assumption. A lack of deposition by the precursor alone, or a window's upper end, is therefore no sign that it's stable. In the other limit, if its carbon can also become graphite with no barrier, which may be too easy, the precursor alone first goes on depositing at 500 °C in rev-vdW-DF2. Only bare C atoms and chains become graphite, so any other fragments can jam the face, and delay that by over 100 K.", "rev-vdW-DF2": 773.0, "r²SCAN+rVV10": 798.0, "optB88-vdW": 748.0}, {"member": "C54-TiSi₂(111)", "note": "No temperature can be given in RPBE. The precursor's carbon has no sink in the model's main runs, so any that stays shuts the face, and limits the growth by assumption. A lack of deposition by the precursor alone, or a window's upper end, is therefore no sign that it's stable. In the other limit, if its carbon can also become graphite with no barrier, which may be too easy, the precursor alone first goes on depositing at 475 °C in rev-vdW-DF2. Only bare C atoms and chains become graphite, so any other fragments can jam the face, and delay that by over 100 K.", "rev-vdW-DF2": 748.0, "r²SCAN+rVV10": 748.0, "optB88-vdW": 723.0}, {"member": "C54-TiSi₂(131)", "note": "The precursor's carbon has no sink in the model's main runs, so any that stays shuts the face, and limits the growth by assumption. A lack of deposition by the precursor alone, or a window's upper end, is therefore no sign that it's stable. In the other limit, if its carbon can also become graphite with no barrier, which may be too easy, the precursor alone first goes on depositing at 375 °C in rev-vdW-DF2. Only bare C atoms and chains become graphite, so any other fragments can jam the face, and delay that by over 100 K.", "rev-vdW-DF2": 648.0, "r²SCAN+rVV10": 673.0, "optB88-vdW": 623.0, "RPBE": 773.0}, {"member": "TiSi(210)", "note": "No temperature can be given in RPBE. Any metal from the precursor by itself grows at this compound face's rates, though it would soon cover the face, so such growth may be false. The precursor's carbon has no sink in the model's main runs, so any that stays shuts the face, and limits the growth by assumption. A lack of deposition by the precursor alone, or a window's upper end, is therefore no sign that it's stable. In the other limit, if its carbon can also become graphite with no barrier, which may be too easy, the precursor alone first goes on depositing at 325 °C in rev-vdW-DF2. Only bare C atoms and chains become graphite, so any other fragments can jam the face, and delay that by over 100 K.", "rev-vdW-DF2": 598.0, "r²SCAN+rVV10": 623.0, "optB88-vdW": 598.0}, {"member": "Ti₅Si₃(0001)", "note": "No temperature can be given in rev-vdW-DF2, r²SCAN+rVV10, optB88-vdW and RPBE. The precursor's carbon has no sink in the model's main runs, so any that stays shuts the face, and limits the growth by assumption. A lack of deposition by the precursor alone, or a window's upper end, is therefore no sign that it's stable. In the other limit, if its carbon can also become graphite with no barrier, which may be too easy, the precursor alone still stops up to 650 °C in rev-vdW-DF2. Other residues, or fragments that don't reach bare C, can still shut the face, so that is no sign of stability either. In rev-vdW-DF2, optB88-vdW and RPBE the equations couldn't be integrated at some temperatures up to 400 °C, which count as giving no growth."}], "agreement": {"margin": 25.0, "all methods but RPBE": {"on_each_member's_sign": {"agree": 4, "disagree": 0}, "on_each_pair's_order": {"agree": 4, "disagree": 0, "too_close_to_tell": 2}}, "all methods": {"on_each_member's_sign": {"agree": 4, "disagree": 0}, "on_each_pair's_order": {"agree": 4, "disagree": 0, "too_close_to_tell": 2}}, "r²SCAN+rVV10 against rev-vdW-DF2": {"on_each_member's_sign": {"agree": 4, "disagree": 0}, "on_each_pair's_order": {"agree": 5, "disagree": 0, "too_close_to_tell": 1}, "mean_difference": 18.8, "mean_absolute_difference_as_percent_of_the_mean_size": 2.7, "mean_absolute_difference_in_changes_between_members_as_percent_of_their_mean_size": 12.0}, "optB88-vdW against rev-vdW-DF2": {"on_each_member's_sign": {"agree": 4, "disagree": 0}, "on_each_pair's_order": {"agree": 4, "disagree": 0, "too_close_to_tell": 2}, "mean_difference": -18.8, "mean_absolute_difference_as_percent_of_the_mean_size": 2.7, "mean_absolute_difference_in_changes_between_members_as_percent_of_their_mean_size": 12.0}}}, {"quantity": "the width of the film's window of self-limited growth up to 400 °C, in K (25 for each temperature in it)", "methods_and_checks": ["Our own mean-field simulations of thermal ALD on one face of the film, every 25 °C from 50 to 650 °C, with rate constants from plane-wave DFT: rev-vdW-DF2's structures and vibrations, and each functional's single points. Doses are 10 Pa of the precursor for 2 s and 100 Pa of each co-reactant for 10 s. optB88-vdW is close kin to rev-vdW-DF2, and RPBE has no dispersion, which can give a molecule a false barrier to landing. The model has only the film's own surface and buries free carbon only where a quantity says so, so it can miss the decomposition that ends a real window. It assumes that by-products never return, so that an uphill cycle can run, that a dose of Si or B limits itself, and that just one layer of a compound film can react in a cycle, and mixes freely. It also assumes that H and a co-reactant's own species don't crowd the precursor's, though in DFT's layers they do. Many windows rest on that, so a note gives rev-vdW-DF2's value with shared crowding where it differs. Each cycle has its own list of steps, whose choice can change a carbon-bearing precursor's growth hundreds of times, and decide whether there is any. A full layer can jam, since a step's products need their whole size in it, which can give a false lack of growth. Growth can be very sensitive to those sizes: making one residue 7% smaller cut one cycle's a hundredfold, and giving fragments that differ only in H their own sizes, in place of one, moved some onsets by over 200 K, in several functionals alike. Growth counts as the film's where it's near its composition, the precursor doesn't go on depositing with its residues, and no one foreign solid stays favoured, with over one atom a nm² of its foreign elements on the face, through all the doses (in unlimited growth, the precursor's) of the last cycle, or of most of the last ones where they swing. One usually is after some dose, so a real film may be impure. Growth doesn't count as self-limited where a longer dose of the precursor, or of a co-reactant with Al or Zn, was found to raise the deposit steeply, to several layers. All four functionals put every checked deposition from a halide, a carbonyl or RuO4 too far uphill, by about half of its enthalpy's mean size, so a lack of growth, or etching, may be false even where they agree. This model missed our pass mark against published processes (70% of each outcome right, and temperatures within 50 K, better than guessing their median and 75% in order). So did an earlier version, whose cases guided its changes. It ran at its own doses, on flat faces, and is fitted to no case, but wasn't built blind to any. Growth counted, self-limited or not, at any temperature that the paper tried, unless one foreign solid stayed favoured. The figures are rev-vdW-DF2's. Its new cases are too few for a pass. Of 6 processes that grew the metal, it grew it in 3, but all of those are just old cases with one more dose. In 6 that grew an oxide or a nitride, it grew no metal, but nothing else either. For 7 precursors, its temperatures of decomposition were a mean 219 K from the published ones (42% of the absolute temperature; +162 K with its sign), or 120 K (23%; +40 K) if their carbon can become graphite, against 85 K for guessing their median. Many of the published ones are only upper bounds, and one is disputed. On the old cases, which are no test of the changes, it grew the metal in 19 of the 24 that did (RPBE in 4, and rev-vdW-DF2 in 2 if every adsorbate crowds every other), and wrongly in 3 of the 11 that didn't. It was off by 78 K (16%; +58 K) in 18 lowest reported temperatures of growth, against 47 K for guessing, and by 267 K (50%; +255 K) in 8 of decomposition, or 126 K (24%; +37 K) with graphite, against 86 K. Temperatures outside 50 to 650 °C count as those ends, and without graphite 9 of the 15 precursors didn't decompose below 650 °C. Most of the processes that grew the metal burn the ligands of Ru, Rh or Ir, and none confirms the model's growth from a chloride, or of a silicide or an aluminide. The model also missed our pass mark on published processes for Co, Cu, Ni, Pt, W and four nitrides, with no silicide or aluminide among them. They were listed beforehand, but the model was then changed after runs on closely related cycles, and a few weren't calculated. In rev-vdW-DF2 it grew the metal in 13 of 15 that did (7 if every adsorbate crowds every other, and 4 in RPBE), though two of those were only a Cu precursor's own decomposition. The count stayed at 13 until more of nitrogen's steps were added, which made it 14, but that came after these results had been seen, so the gain is no test. It grew the metal in just 2 of 12 more that had been set aside as poorer tests. It grew a conducting nitride in 2 of 10 that did, and only from 450 °C. Of 28 that gave an oxide, another nitride or nothing, it wrongly grew the conductor in 11 (4 with that crowding), and nothing in 14. With O₂ or O₃ as the only co-reactant, all 12 processes of Co, Cu, Ni and W really gave oxides, but it gave the metal in 7. It was off by a mean 122 K (23% of the absolute temperature; +89 K with its sign) in 11 lowest reported temperatures of growth, most of all on the nitrides, against 79 K for guessing their median. In 11 temperatures of decomposition, many only bounds and none on Cu or Ni, it was off by 264 K (51%; +264 K), or 135 K (26%; +84 K) with graphite, against 66 K. Those figures count as 650 °C the 2 that didn't grow below that, and the 7 that didn't decompose (1 with graphite)."], "members": [{"member": "C49-TiSi₂(021)", "note": "The precursor's carbon has no sink in the model's main runs, so any that stays shuts the face, and limits the growth by assumption. A lack of deposition by the precursor alone, or a window's upper end, is therefore no sign that it's stable. In the other limit, if its carbon can also become graphite with no barrier, which may be too easy, the precursor alone first goes on depositing at 500 °C in rev-vdW-DF2. Only bare C atoms and chains become graphite, so any other fragments can jam the face, and delay that by over 100 K. Up to 400 °C the film is etched as TiCl4 in only some functionals (325 to 400 °C in rev-vdW-DF2; 375 to 400 °C in optB88-vdW), so that may be their error.", "rev-vdW-DF2": 0.0, "r²SCAN+rVV10": 0.0, "optB88-vdW": 0.0, "RPBE": 0.0}, {"member": "C54-TiSi₂(111)", "note": "The precursor's carbon has no sink in the model's main runs, so any that stays shuts the face, and limits the growth by assumption. A lack of deposition by the precursor alone, or a window's upper end, is therefore no sign that it's stable. In the other limit, if its carbon can also become graphite with no barrier, which may be too easy, the precursor alone first goes on depositing at 475 °C in rev-vdW-DF2. Only bare C atoms and chains become graphite, so any other fragments can jam the face, and delay that by over 100 K. In rev-vdW-DF2 at 100 to 400 °C a dose converts or removes nearly all of the main solid in the one layer within reach, so with a deeper reach it might go on. Near or below the simulated amounts of Cl* and Si*, DFT's layers rebuild the face or react, so their saturation is unsure, and a real face may go on reacting.", "rev-vdW-DF2": 0.0, "r²SCAN+rVV10": 0.0, "optB88-vdW": 0.0, "RPBE": 0.0}, {"member": "C54-TiSi₂(131)", "note": "The precursor's carbon has no sink in the model's main runs, so any that stays shuts the face, and limits the growth by assumption. A lack of deposition by the precursor alone, or a window's upper end, is therefore no sign that it's stable. In the other limit, if its carbon can also become graphite with no barrier, which may be too easy, the precursor alone first goes on depositing at 375 °C in rev-vdW-DF2. Only bare C atoms and chains become graphite, so any other fragments can jam the face, and delay that by over 100 K. At 375 °C in rev-vdW-DF2; 350 to 375 °C in optB88-vdW the cycles don't settle, but swing, and their mean is given. Such swings need the model's uniform layer, and may not be real. Up to 400 °C the film is etched as TiCl4 in only some functionals (350 °C in rev-vdW-DF2; 300 to 400 °C in optB88-vdW), so that may be their error.", "rev-vdW-DF2": 0.0, "r²SCAN+rVV10": 0.0, "optB88-vdW": 0.0, "RPBE": 0.0}, {"member": "TiSi(210)", "note": "Any metal from the precursor by itself grows at this compound face's rates, though it would soon cover the face, so such growth may be false. The precursor's carbon has no sink in the model's main runs, so any that stays shuts the face, and limits the growth by assumption. A lack of deposition by the precursor alone, or a window's upper end, is therefore no sign that it's stable. In the other limit, if its carbon can also become graphite with no barrier, which may be too easy, the precursor alone first goes on depositing at 325 °C in rev-vdW-DF2. Only bare C atoms and chains become graphite, so any other fragments can jam the face, and delay that by over 100 K. At 375 to 400 °C in rev-vdW-DF2; 375 to 400 °C in r²SCAN+rVV10 the cycles don't settle, but swing, and their mean is given. Such swings need the model's uniform layer, and may not be real. Up to 400 °C the film is etched as TiCl4 in only some functionals (300 to 400 °C in rev-vdW-DF2; 275 to 400 °C in optB88-vdW; 350 to 400 °C in RPBE), so that may be their error.", "rev-vdW-DF2": 0.0, "r²SCAN+rVV10": 0.0, "optB88-vdW": 0.0, "RPBE": 0.0}, {"member": "Ti₅Si₃(0001)", "note": "The precursor's carbon has no sink in the model's main runs, so any that stays shuts the face, and limits the growth by assumption. A lack of deposition by the precursor alone, or a window's upper end, is therefore no sign that it's stable. In the other limit, if its carbon can also become graphite with no barrier, which may be too easy, the precursor alone still stops up to 650 °C in rev-vdW-DF2. Other residues, or fragments that don't reach bare C, can still shut the face, so that is no sign of stability either. In rev-vdW-DF2, optB88-vdW and RPBE the equations couldn't be integrated at some temperatures up to 400 °C, which count as giving no growth. In rev-vdW-DF2 at 300 to 350 °C a dose converts or removes nearly all of the main solid in the one layer within reach, so with a deeper reach it might go on.", "rev-vdW-DF2": 0.0, "r²SCAN+rVV10": 0.0, "optB88-vdW": 0.0, "RPBE": 0.0}], "agreement": {"margin": 25.0, "all methods but RPBE": {"on_each_member's_sign": {"agree": 0, "disagree": 0, "too_close_to_tell": 5}, "on_each_pair's_order": {"agree": 0, "disagree": 0, "too_close_to_tell": 10}}, "all methods": {"on_each_member's_sign": {"agree": 0, "disagree": 0, "too_close_to_tell": 5}, "on_each_pair's_order": {"agree": 0, "disagree": 0, "too_close_to_tell": 10}}, "r²SCAN+rVV10 against rev-vdW-DF2": {"on_each_member's_sign": {"agree": 0, "disagree": 0, "too_close_to_tell": 5}, "on_each_pair's_order": {"agree": 0, "disagree": 0, "too_close_to_tell": 10}, "mean_difference": 0.0, "mean_absolute_difference_as_percent_of_the_mean_size": null, "mean_absolute_difference_in_changes_between_members_as_percent_of_their_mean_size": null}, "optB88-vdW against rev-vdW-DF2": {"on_each_member's_sign": {"agree": 0, "disagree": 0, "too_close_to_tell": 5}, "on_each_pair's_order": {"agree": 0, "disagree": 0, "too_close_to_tell": 10}, "mean_difference": 0.0, "mean_absolute_difference_as_percent_of_the_mean_size": null, "mean_absolute_difference_in_changes_between_members_as_percent_of_their_mean_size": null}, "RPBE against rev-vdW-DF2": {"on_each_member's_sign": {"agree": 0, "disagree": 0, "too_close_to_tell": 5}, "on_each_pair's_order": {"agree": 0, "disagree": 0, "too_close_to_tell": 10}, "mean_difference": 0.0, "mean_absolute_difference_as_percent_of_the_mean_size": null, "mean_absolute_difference_in_changes_between_members_as_percent_of_their_mean_size": null}}}]}